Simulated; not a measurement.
{"subject": "Segregation of Cu to the Σ5 (210)[001] symmetric tilt boundary of Rh (fcc)", "series": ["Guests at the Σ5 (210)[001] symmetric tilt boundary of Rh (fcc), in which the guest changes", "Cu at the grain boundaries of Rh (fcc), in which the boundary changes", "Cu at the Σ5 (210)[001] symmetric tilt boundary of fcc metals, in which the host changes"], "method": "Plane-wave PAW r²SCAN, at a cutoff of 450 eV, with no spin–orbit coupling, zero-point energy or entropy. The periodic cell has 150 sites and one guest for every 0.81 nm² of the boundary, 8.5 Å from its images. Its size is fixed, and its second boundary, whose atoms are held, is 13.1 Å away. The learned potential PET-MAD proposed forms at the boundary from 24 starts. r²SCAN relaxed 7 of those forms, mostly the likeliest to be lowest. The perfect crystal, in a cell of 108 sites, was searched likewise. The starts had the guest both on sites and in holes, and an atom that it replaces goes to the perfect crystal. A guest beside a vacancy wasn't tried, and a large one may lie lower there. Relaxations ran to 0.015 eV/Å, looser than the program's default, on 5 k-points with a Gaussian smearing of 0.25 eV. Each energy is a single point on 25 k-points, at a smearing of 0.15 eV, with a search for lower electronic states, extrapolated to no smearing. In those the program solves a few k-points and interpolates to the rest, which isn't its default, and the search's trials take a coarser mesh. The other cells' meshes are about as dense. The other methods are such single points on r²SCAN's lowest structures, scaled to their own volume of Rh: PBEsol (360 eV, lengths × 0.9943) and RPBE (360 eV, lengths × 1.0142). Neighbours are an element's atoms up to 1.25 times as far as its nearest. A segregation energy is a form's energy less that of the guest's lowest form in the perfect crystal, so a negative one means that the boundary binds it. Whether the guest would dissolve or precipitate isn't tested.", "known_errors": "In our tests on 14 cases in metals, twice the area moved the lowest segregation energy by 0.04 eV on average (6% of the mean size, and at most 0.20 eV), and the change in the work of separation by 0.05 eV on average (5% of the mean size, and at most 0.39 eV). Harder searches on other potentials found a form over 0.05 eV lower, in the bulk or at the boundary, in none of 40 random cases, and on the faces in 1 of 40.", "lab_check": "This sort missed its lab check, of segregation energies in metals. Differences between guests' enthalpies in one metal were off by 0.43 eV, or 139% of their measured size. The median of three of our higher-energy boundaries stood for a polycrystal. Ours is the lowest site's energy at 0 K, while a measurement is made hot, and averages over many sites.", "clean_boundary": {"method": "r²SCAN", "crystal": "fcc", "sigma": 5, "disorientation_deg": 36.87, "energy_J_m2": 1.457, "excess_volume_A": 0.38, "work_of_separation_J_m2": 4.15, "roomiest_hole_radius_A": 2.2, "roomiest_hole_radius_in_the_bulk_A": 1.9, "repeat_in_coincidence_cells": 1, "found_by": "A search of 1,798 trials on interatomic potentials, ranked by the learned PET-MAD, varied the grains' slide, the boundary's number of atoms and its repeat, at the crystal's composition. r²SCAN relaxed the lowest candidates, and this is the lowest of those that ended soundly, or the simplest that ties with it."}, "in_the_perfect_crystal": [{"form": "in place of Rh", "r²SCAN": {"site_without_the_guest": {"neighbours": "12 Rh at a mean 2.69 Å", "Voronoi_volume_A3": 13.7}, "guest_to_neighbours_A": {"Rh": [2.68, 2.68, 2.68, 2.68, 2.68, 2.68, 2.68, 2.68, 2.68, 2.68, 2.68, 2.68]}, "guest_Voronoi_volume_A3": 13.6, "largest_move_of_the_host_A": 0.01, "guest_Bader_charge_e": 0.24}}], "at_the_boundary": [{"form": "in place of Rh, 1.2 Å from the plane", "such_places_per_nm2": 6.19, "r²SCAN": {"site_without_the_guest": {"neighbours": "10 Rh at a mean 2.65 Å", "Voronoi_volume_A3": 14.4}, "guest_to_neighbours_A": {"Rh": [2.37, 2.53, 2.56, 2.56, 2.62, 2.62, 2.64, 2.76, 2.87, 2.87]}, "guest_Voronoi_volume_A3": 14.2, "largest_move_of_the_host_A": 0.05, "guest_Bader_charge_e": 0.19, "segregation_energy_eV": -0.21}}, {"form": "in place of Rh, 1.1 Å from the plane", "such_places_per_nm2": 6.19, "r²SCAN": {"site_without_the_guest": {"neighbours": "10 Rh at a mean 2.64 Å", "Voronoi_volume_A3": 14.3}, "guest_to_neighbours_A": {"Rh": [2.36, 2.52, 2.56, 2.56, 2.62, 2.62, 2.64, 2.81, 2.83, 2.83]}, "guest_Voronoi_volume_A3": 14.1, "largest_move_of_the_host_A": 0.05, "guest_Bader_charge_e": 0.19, "segregation_energy_eV": -0.21}}, {"form": "in place of Rh, 3.7 Å from the plane", "such_places_per_nm2": 6.19, "r²SCAN": {"site_without_the_guest": {"neighbours": "12 Rh at a mean 2.69 Å", "Voronoi_volume_A3": 13.7}, "guest_to_neighbours_A": {"Rh": [2.57, 2.65, 2.65, 2.65, 2.66, 2.66, 2.67, 2.68, 2.72, 2.72, 2.75, 2.75]}, "guest_Voronoi_volume_A3": 13.5, "largest_move_of_the_host_A": 0.06, "guest_Bader_charge_e": 0.23, "segregation_energy_eV": -0.15}}, {"form": "in place of Rh, 3.6 Å from the plane", "such_places_per_nm2": 6.19, "r²SCAN": {"site_without_the_guest": {"neighbours": "12 Rh at a mean 2.68 Å", "Voronoi_volume_A3": 13.7}, "guest_to_neighbours_A": {"Rh": [2.57, 2.65, 2.65, 2.65, 2.66, 2.66, 2.68, 2.69, 2.72, 2.72, 2.75, 2.75]}, "guest_Voronoi_volume_A3": 13.5, "largest_move_of_the_host_A": 0.08, "guest_Bader_charge_e": 0.23, "segregation_energy_eV": -0.13}}, {"form": "in place of Rh, 2.7 Å from the plane (the tightest site)", "such_places_per_nm2": 6.19, "r²SCAN": {"site_without_the_guest": {"neighbours": "12 Rh at a mean 2.69 Å", "Voronoi_volume_A3": 13.7}, "guest_to_neighbours_A": {"Rh": [2.56, 2.56, 2.64, 2.65, 2.65, 2.68, 2.69, 2.69, 2.72, 2.72, 2.73, 2.88]}, "guest_Voronoi_volume_A3": 13.5, "largest_move_of_the_host_A": 0.05, "guest_Bader_charge_e": 0.24, "segregation_energy_eV": -0.08}}, {"form": "in place of Rh, on the plane (the roomiest site)", "such_places_per_nm2": 6.19, "r²SCAN": {"site_without_the_guest": {"neighbours": "12 Rh at a mean 2.81 Å", "Voronoi_volume_A3": 16.2}, "guest_to_neighbours_A": {"Rh": [2.76, 2.76, 2.78, 2.78, 2.78, 2.79, 2.8, 2.83, 2.83, 2.83, 2.84, 2.86]}, "guest_Voronoi_volume_A3": 16.2, "largest_move_of_the_host_A": 0.03, "guest_Bader_charge_e": 0.23, "segregation_energy_eV": -0.05}}], "lowest_form": {"segregation_energy_eV": {"r²SCAN": -0.21, "PBEsol": -0.27, "RPBE": -0.2}, "agreement": "The methods agree on the sign. In r²SCAN, PBEsol and RPBE the boundary binds the guest. They span 0.07 eV, or 26% of the largest."}, "cohesion": {"method": "The cell is parted at the weakest cut that was found for the clean boundary (others may be as weak) by 13 Å of vacuum, with a dipole correction, and relaxed. The change in the work of separation is the guest's energy on the faces less that in its lowest form at the boundary (Rice and Wang's measure), so a positive one strengthens it and a negative one embrittles it. This is ideal brittle parting, with no plasticity, and it matters only as far as the guest gathers there. r²SCAN relaxed 3 of the potential's forms on the faces.", "lab_check": "This sort passed its lab check, of the sign of a guest's effect on cohesion in metals. Most of those measurements are loose, and the size of the change is unchecked.", "doubts": ["Some of these results are doubtful; see the notes after them."], "with_the_guest_in_its_lowest_form_on_or_just_under_either_face": {"form": "in place of Rh, in the outermost plane of a face", "r²SCAN": {"site_without_the_guest": {"neighbours": "6 Rh at a mean 2.62 Å"}, "guest_to_neighbours_A": {"Rh": [2.54, 2.54, 2.54, 2.65, 2.66, 2.67]}, "largest_move_of_the_host_A": 0.03, "guest_Bader_charge_e": 0.17, "change_in_work_function_eV": 0.01, "segregation_energy_eV": -0.77}, "change_in_work_of_separation_eV_per_guest": {"r²SCAN": -0.55, "PBEsol": -0.62, "RPBE": -0.55}, "at_this_coverage": {"r²SCAN": {"J_m2": -0.11, "percent_of_the_clean_work": -2.6}}, "agreement": "The methods agree on the sign. In r²SCAN, PBEsol and RPBE it lowers the work of separation of the boundary. They span 0.07 eV, or 11% of the largest."}, "with_the_guest_left_where_that_cut_finds_it": "the same form", "notes_on_the_results": {"doubts": ["In r²SCAN, on the faces, the cell without the guest is magnetic, which may be an artefact."]}}, "structure": {"about": "The lowest form at the boundary, relaxed in r²SCAN, in Å, from the guest outwards. The boundary is normal to z.", "cell": [[9.502, -4.249, 0.0], [0.0, 8.498, 0.0], [0.0, 0.0, 26.248]], "atoms": "Cu 0.00 0.00 0.00; Rh 0.00 -0.11 2.36; Rh 0.00 0.86 -2.38; Rh 1.90 -0.87 -1.48; Rh -1.90 -0.87 -1.48; Rh 1.92 1.68 -0.60; Rh -1.92 1.68 -0.60; Rh 0.00 -2.57 -0.61; Rh 0.00 2.47 1.23; Rh -1.90 -1.76 1.25; Rh 1.90 -1.76 1.25; Rh 0.00 -1.70 -3.17; Rh 0.00 3.37 -1.49; Rh 3.80 -0.04 0.05; Rh -3.80 -0.04 0.05; Rh -1.90 1.63 3.03; Rh 1.90 1.63 3.03; Rh 0.00 -2.62 3.03; Rh 1.89 -0.93 3.94; Rh -1.89 -0.92 3.94; Rh -1.90 -0.01 -4.04; Rh 1.90 -0.01 -4.04; Rh 1.90 2.54 -3.18; Rh -1.90 2.54 -3.18; Rh 3.80 -0.10 2.41; Rh -3.80 -0.10 2.41; Rh 1.90 -3.39 -2.39; Rh -1.90 -3.39 -2.39; Rh 3.81 0.85 -2.39; Rh -3.81 0.85 -2.39; Rh 3.80 -2.56 -0.59; Rh -1.91 4.21 0.05; Rh 1.91 -4.29 0.05; Rh -3.81 2.49 1.24; Rh 3.81 2.49 1.24; Rh 0.00 0.79 4.82; Rh -1.90 4.15 2.41; Rh 0.00 3.32 3.96; Rh 0.00 1.69 -4.93; Rh 3.80 -1.71 -3.19; Rh -3.80 -1.71 -3.19; Rh -3.80 3.38 -1.50; Rh 1.90 -4.35 2.41; Rh 3.80 -2.62 3.05; Rh 0.00 -0.87 -5.72; Rh 0.00 4.24 -4.05; Rh 1.90 -2.56 -4.94; Rh -1.90 -2.56 -4.94; Rh 0.00 -1.77 5.64; Rh 3.80 0.80 4.84; Rh -3.80 0.80 4.84; Rh 1.90 -3.45 4.84; Rh -3.80 3.33 3.96; Rh 1.90 2.48 5.63; Rh -1.90 2.48 5.63; Rh 3.81 1.69 -4.93; Rh -3.81 1.69 -4.93; Rh 3.80 -5.12 -1.50; Rh 1.90 -0.07 6.50; Rh -1.90 -0.07 6.51; Rh -1.90 3.38 -5.72; Rh 1.90 3.38 -5.72; Rh 1.90 0.82 -6.60; Rh -1.90 0.82 -6.60; Rh 3.80 -0.87 -5.73; Rh -3.80 -0.87 -5.73; Rh -3.80 4.24 -4.06; Rh 3.80 -4.26 -4.06; Rh 3.79 -1.77 5.64; Rh -3.80 -1.77 5.64; Rh -3.80 5.93 -0.59; Rh -1.90 5.05 4.84; Rh 0.00 -3.43 -6.60; Rh 3.80 -5.17 3.96; Rh 0.00 1.63 7.38; Rh -3.80 5.88 3.05; Rh 0.00 4.18 6.51; Rh 0.00 2.52 -7.46; Rh -1.90 -1.72 -7.47; Rh 1.90 -1.72 -7.47; Rh 1.90 -2.62 7.39; Rh -1.90 -2.62 7.39; Rh 0.00 -0.93 8.18; Rh 0.00 -0.04 -8.28; Rh 3.80 -3.43 -6.60; Rh 3.80 1.63 7.39; Rh -3.80 1.63 7.39; Rh -3.80 4.18 6.51; Rh 3.80 -4.32 6.51; Rh 3.80 2.53 -7.47; Rh -3.80 2.53 -7.47; Rh 1.90 3.31 8.17; Rh -1.90 3.31 8.17; Rh 3.80 -0.93 8.18; Rh -3.80 -0.93 8.18; Rh 3.80 -0.04 -8.27; Rh -3.80 -0.04 -8.27; Rh -3.80 5.07 -6.60; Rh -1.90 0.76 9.06; Rh 1.90 0.76 9.06; Rh -1.90 4.21 -8.27; Rh -1.90 1.68 -9.16; Rh 1.90 1.68 -9.16; Rh 1.90 -4.29 -8.27; Rh 0.00 -2.57 -9.16; Rh 0.00 -3.49 9.06; Rh 0.00 2.47 9.93; Rh 3.80 -2.57 -9.16; Rh 1.90 -1.78 9.93; Rh -1.90 -1.78 9.93; Rh 1.90 -0.87 -10.07; Rh -1.90 -0.87 -10.07; Rh 3.80 -3.49 9.06; Rh 0.00 3.38 -10.07; Rh 0.00 -0.10 10.73; Rh 0.00 0.86 -10.71; Rh 3.80 2.47 9.93; Rh -3.80 2.47 9.93; Rh -3.80 5.01 9.06; Rh -3.80 3.38 -10.07; Rh 3.80 -0.10 10.73; Rh -3.80 -0.10 10.73; Rh 1.90 -3.39 -10.71; Rh -1.90 -3.39 -10.71; Rh 3.80 0.86 -10.71; Rh -3.80 0.86 -10.71; Rh -3.80 5.93 -9.16; Rh -1.90 4.15 10.73; Rh 1.90 -4.35 10.73; Rh -1.90 1.63 11.62; Rh 1.90 1.63 11.62; Rh 0.00 -2.62 11.62; Rh 3.80 -5.12 -10.07; Rh 0.00 -1.73 -11.89; Rh 1.90 2.52 -11.89; Rh -1.90 2.52 -11.89; Rh 3.80 -2.62 11.62; Rh 3.80 -1.73 -11.89; Rh -3.80 -1.73 -11.89; Rh 1.90 -0.92 12.52; Rh -1.90 -0.92 12.52; Rh 0.00 3.33 12.52; Rh 0.00 0.79 -13.08; Rh -3.80 3.33 12.52; Rh -3.80 5.88 11.62; Rh 3.80 0.79 -13.08; Rh -3.80 0.79 -13.08; Rh 1.90 -3.46 -13.08; Rh 3.80 -5.17 12.52; Rh -1.90 5.04 -13.08"}, "run_times": ["relaxations with the learned potential PET-MAD, which propose the guest's sites, 3 runs (108 to 150 atoms): 116 to 134 s each on 16 vCPUs (AMD EPYC).", "r²SCAN relaxation, 3 runs (108 to 109 atoms): 100 to 197 s each on 8 vCPUs (AMD EPYC).", "r²SCAN single point, with a search for lower electronic states, in the DFT code, 11 runs (108 to 151 atoms): 33 to 354 s each on one H200.", "PBEsol stresses of the perfect crystal, for its lattice, in the DFT code (1 atoms): 6 s on 16 vCPUs (AMD EPYC).", "PBEsol single point, with a search for lower electronic states, in the DFT code, 2 runs (108 atoms): 144 to 349 s each on 8 vCPUs (AMD EPYC).", "RPBE stresses of the perfect crystal, for its lattice, in the DFT code (1 atoms): 5 s on 16 vCPUs (AMD EPYC).", "RPBE single point, with a search for lower electronic states, in the DFT code, 2 runs (108 atoms): 247 to 345 s each on 8 vCPUs (AMD EPYC).", "r²SCAN relaxation, 7 runs (150 to 151 atoms): 11 to 45 s each on one H200.", "r²SCAN relaxation, 7 runs (150 to 151 atoms): 156 to 248 s each on 16 vCPUs (AMD EPYC).", "PBEsol single point, with a search for lower electronic states, in the DFT code, 3 runs (150 atoms): 37 to 47 s each on one H200.", "PBEsol single point, with a search for lower electronic states, in the DFT code (150 atoms): 1,067 s on 16 vCPUs (Intel Xeon).", "RPBE single point, with a search for lower electronic states, in the DFT code, 3 runs (150 atoms): 32 to 38 s each on one H200.", "RPBE single point, with a search for lower electronic states, in the DFT code (150 atoms): 758 s on 16 vCPUs (AMD EPYC).", "r²SCAN single point, with a search for lower electronic states, in the DFT code (150 atoms): 241 s on one H100."]}